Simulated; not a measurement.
{"property": "local vibrational modes of a defect", "host": "α-Al₂O₃", "formula": "Al2O3", "defect": "C on a site of Al paired with La on a site of Al", "symbol": "C_Al–La_Al", "charge": "0", "space_group_of_the_host": "R-3c", "series": ["Local modes of C on a site of Al paired with another defect, in α-Al₂O₃", "Local modes of C_Al–La_Al in α-Al₂O₃, by charge", "Local modes of C_Al–La_Al(0) across hosts"], "method": "Every value is calculated by DFT, and not measured, in the plane-wave PAW program VASP 6.6.1, and is in the meta-GGA r²SCAN unless it's under another method's name. The cell has 80 sites, on the lattice of r²SCAN in our DFT code, with one mean-value k-point, a cutoff of 500 eV and the PAW files Al, C_GW_new, La_GW and O_GW_new. Each run began with a rough one in PBEsol. The form and spin that it starts from were the lowest at this charge in HSE06, in a search of many sites, shapes and spins in our DFT code, on an earlier build, in which this charge is stable for some Fermi levels. That leaves out states whose carrier spreads into the host's bands. Such a search misses a lower form in about 4% of cases. r²SCAN relaxed that start, and moved the light atom (C#1) by ±0.02 Å along three axes. The other force constants began as the perfect supercell's in r²SCAN, with guessed springs for new bonds. Those that a local mode needs were then calculated, by further moves along it, until at least 95% of it lay along calculated moves. That analysis is by our own code. To compare methods, the screened hybrid HSE06 and the GGAs PBEsol and RPBE were each set to relax the defect in that cell, and to move it there along the highest of those modes, up to three (only the highest of a degenerate set), allowing for a small change in their shape. All keep that one lattice. Each method's own would change its values. There is no dispersion term, spin–orbit coupling, temperature or zero-point expansion of the lattice.", "lab_check": "For modes of heavier atoms, r²SCAN passed a check against 45 measured lines in semiconductors, with none in an oxide. It found no mode for one. Its harmonic values of the rest were 2.0% off on average and 9% at worst, and its changes between defects in one host were 8% off, with the right sign in 269 of the 270 that were over 3%. HSE06 was about 2% off, and PBEsol and RPBE 3 to 4% too low. Over both H and heavier atoms, 45 isotope shifts were 4.6% off. Most of the measured lines were read in abstracts, reviews and tables, and no mode in a gap of the host's bands was among them.", "known_error": "In 95 defects in oxides, nitrides and other crystals with wide gaps, a cell of about twice this size changed local modes by 0.5% on average and 2.6% at most, but for one that relaxed otherwise. A 2×2×2 k-mesh changed those of about 120 defects by 0.2% on average and 3% at most. Harder PAW files at 950 eV changed 115 defects' modes by 0.5% on average and 7% at most. Moving every atom changed three defects' by at most 0.2%. A mode near a band's edge can count as local in one cell and not in another, and one can be missed if it's weakly localised, above all in a gap, or if it lies mostly on a displaced neighbour. Under 1,000 cm⁻¹ HSE06's values, which come from its forces, are now and then rough. ", "definitions": "A local mode here lies outside the perfect crystal's phonon bands (over 1% above their top, or in a gap and 2.5% clear of them), and has at least 30% of its kinetic energy on the light atoms and their neighbours. The defect's other atoms may have modes of their own, which are given apart, and only where they were calculated and lie over 2% above the bands. The point group is that of the atoms within about 3 Å of the defect, to 0.05 Å. Modes that it makes degenerate are given as one, at their mean, since the cell's shape and its k-points can split them, and can lower the point group too. Wavenumbers are harmonic unless they're called anharmonic, and are for each element's commonest isotope. Whether a mode shows in infrared absorption or Raman scattering isn't calculated. A light atom's force constants and own wavenumbers are with every other atom held, along its three principal axes, and aren't lines of a spectrum. Its quartiles are those of the wavenumbers among which its kinetic energy along that axis is shared once all atoms move. Inside the host's bands these are rough, since they rest mostly on the perfect crystal's force constants, and are no sharp lines. A small v is a vacancy.", "structure_in_r²SCAN": {"shape": "One C lies 0.85 Å from a 6-fold site of Al, with 3 O at 1.33 to 1.44 Å. One La lies 0.61 Å from a 6-fold site of Al, with 11 O at 2.11 to 3.08 Å. Those two atoms are 3.18 Å apart.", "point_group": "C1", "atoms_Å": {"C#1": "0.000 0.000 0.000", "O#2": "0.339 1.079 -0.700", "O#3": "0.153 -1.175 -0.634", "O#4": "0.711 0.150 1.241", "La#5": "-0.841 2.871 -1.072"}, "largest_force_left_eV/Å": 0.005}, "electrons_in_r²SCAN": {"net_spin_μB": 1, "moments_in_the_atoms'_spheres_μB": {"C#1": 0.52, "O#2": 0.06, "O#3": 0.06}, "least_gap_within_one_spin_at_the_k_point_eV": 4.76, "energies_of_other_net_spins_above_it_unrelaxed_eV": {"3 μB": 7.18}}, "top_of_the_host's_phonon_bands_in_r²SCAN": "877 cm⁻¹, from the force constants of a perfect cell of 190 sites. Those lack the long-range field of the longest longitudinal optical waves, which may lie higher, or in a gap. Without that field a gap among the optical bands can also close, and a mode in it then isn't listed.", "local_modes": [{"r²SCAN_wavenumber_cm⁻¹": 1300, "degeneracy": 1, "lies": "48% above the host's phonon bands", "shares_of_its_kinetic_energy": {"C#1": 0.69, "O#2": 0.21, "O#3": 0.07}, "moves_for_a_longest_of_1": {"C#1": "-0.17 -0.97 0.18", "O#2": "0.10 0.39 -0.25", "O#3": "-0.03 0.25 0.09", "O#4": "0.02 0.07 0.01"}, "changes_of_bonds_with_those_moves": {"C#1–O#2": 1.4, "C#1–O#3": -1.01}, "direction_of_C#1's_move": "80° from the c axis", "isotopes_in_r²SCAN": [{"change": "¹³C in place of ¹²C at C#1", "wavenumber_cm⁻¹": 1265, "shift_cm⁻¹": -34.9}, {"change": "¹⁸O in place of ¹⁶O at O#2", "wavenumber_cm⁻¹": 1287, "shift_cm⁻¹": -13.4}], "by_method_cm⁻¹": {"r²SCAN": 1300, "HSE06": 1345, "PBEsol": 1292, "RPBE": 1281}, "methods'_range_as_%_of_their_mean": 4.9}, {"r²SCAN_wavenumber_cm⁻¹": 1160, "degeneracy": 1, "lies": "32% above the host's phonon bands", "shares_of_its_kinetic_energy": {"C#1": 0.49, "O#3": 0.28, "O#2": 0.19}, "moves_for_a_longest_of_1": {"C#1": "-0.27 0.31 0.91", "O#2": "0.06 0.40 -0.36", "O#3": "0.12 -0.53 -0.36", "O#4": "0.03 -0.05 0.02"}, "changes_of_bonds_with_those_moves": {"C#1–O#2": 0.83, "C#1–O#3": 1.38, "C#1–O#4": -0.66}, "direction_of_C#1's_move": "24° from the c axis", "isotopes_in_r²SCAN": [{"change": "¹³C in place of ¹²C at C#1", "wavenumber_cm⁻¹": 1138, "shift_cm⁻¹": -21.6}], "by_method_cm⁻¹": {"r²SCAN": 1160, "HSE06": 1202, "PBEsol": 1141, "RPBE": 1134}, "methods'_range_as_%_of_their_mean": 5.9}, {"r²SCAN_wavenumber_cm⁻¹": 951, "degeneracy": 1, "lies": "8% above the host's phonon bands", "motion": "It mainly stretches O#4–C#1.", "shares_of_its_kinetic_energy": {"O#4": 0.35, "C#1": 0.24, "O#2": 0.17, "O#3": 0.07}, "moves_for_a_longest_of_1": {"C#1": "-0.44 0.12 -0.83", "O#2": "-0.20 0.64 -0.15", "O#3": "0.02 -0.43 0.07", "O#4": "0.41 -0.25 0.88"}, "changes_of_bonds_with_those_moves": {"C#1–O#2": 0.13, "C#1–O#3": 0.11, "C#1–O#4": 1.86}, "direction_of_C#1's_move": "29° from the c axis", "isotopes_in_r²SCAN": [{"change": "¹³C in place of ¹²C at C#1", "wavenumber_cm⁻¹": 942, "shift_cm⁻¹": -8.8}, {"change": "¹⁸O in place of ¹⁶O at O#4", "wavenumber_cm⁻¹": 933, "shift_cm⁻¹": -17.7}], "by_method_cm⁻¹": {"r²SCAN": 951, "HSE06": 1000, "PBEsol": 931, "RPBE": 925}, "methods'_range_as_%_of_their_mean": 7.9}], "light_atoms_in_r²SCAN": [{"atom": "C#1", "neighbours_Å": {"O#2": 1.331, "O#3": 1.344, "O#4": 1.438}, "principal_axes": [{"axis": "0.17 0.98 -0.11", "force_constant_eV/Å²": 55.7, "own_wavenumber_cm⁻¹": 1123, "quartiles_cm⁻¹": [750, 1300, 1300]}, {"axis": "0.22 -0.15 -0.96", "force_constant_eV/Å²": 38.4, "own_wavenumber_cm⁻¹": 933, "quartiles_cm⁻¹": [610, 950, 1160]}, {"axis": "0.96 -0.14 0.24", "force_constant_eV/Å²": 22.4, "own_wavenumber_cm⁻¹": 713, "quartiles_cm⁻¹": [500, 760, 860]}]}], "bonds_by_method_Å": {"mean from C#1 to O#2 and O#3": {"r²SCAN": 1.337, "HSE06": 1.332, "PBEsol": 1.339, "RPBE": 1.343}}, "host_crystal": {"primitive_cell_Å": ["-4.7596 0.0000 0.0000", "2.3798 -4.1219 0.0000", "-2.3798 1.3740 4.3321"], "supercell_matrices": {"80 sites": [[-2, -2, 0], [-2, 0, 0], [0, 0, -2]]}}, "run_times": ["r²SCAN relaxation, force constants and local modes, in VASP, in the small cell (80 atoms): 3,488 s on 16 vCPUs (Intel Xeon).", "HSE06 relaxation and displacements, in VASP, in the small cell (80 atoms): 3,615 s on 32 vCPUs (AMD EPYC).", "PBEsol relaxation and displacements, in VASP, in the small cell (80 atoms): 1,481 s on 16 vCPUs (AMD EPYC).", "RPBE relaxation and displacements, in VASP, in the small cell (80 atoms): 660 s on 16 vCPUs (AMD EPYC).", "r²SCAN single point at another spin, in VASP, in the small cell (80 atoms): 434 s on 16 vCPUs (AMD EPYC)."]}